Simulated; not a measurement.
{"formula": "Ti5Os2", "space_group": "R-3m", "property": "orbital make-up of the electronic states", "method": {"name": "r²SCAN, with Löwdin's projections of the states", "program": "our DFT code", "known_error": "In our tests on 61 crystals, our DFT code and VASP agreed within 0.05 eV on a centre and 1 point on a share nine times in ten, but another choice of orbitals often changes a share by 10 to 60% of itself, and typically moves a centre by 0.1 eV, or by 0.3 for an early metal's d and 0.7 for a metal's p."}, "notes": ["Our DFT code projects the states on free atoms' orbitals, made orthogonal by Löwdin's method, and our own script averages over energy, so counts and shares are approximate.", "A shell's centre is the mean energy of the middle 80% of its filled states, over all its element's atoms, and its marks are the means around their 10% and 90% points. Its count includes its share of the bonds, so a formally empty shell has one too.", "Energies are from the Fermi level, and states are counted down to −12 eV, or −17 for Ti 3d. A shell may have gaps between its marks, so its centre is a mean and needn't be a level. Weight in a distant band can pull a mark far out, and the centre too.", "Densities of states are of both spins, and are converged to about 5%, except beside narrow peaks and in dips. Those at the Fermi level are averaged over about 0.1 eV, so beside a steep edge they take in its tail.", "The rest of the states lies in shells that aren't named, such as most elements' outer s, or in no orbital, as between the atoms. Most metals' empty p shells aren't projected on, so their neighbours' counts and shares take in part of that weight.", "These states are calculated without spin–orbit coupling, which would split Os 5d."], "values": {"filled_shells": {"Ti 3d": {"electrons_per_atom": 2.9, "centre_eV": -1.78, "lower_mark_eV": -3.9, "upper_mark_eV": -0.4}, "Os 5d": {"electrons_per_atom": 7.1, "centre_eV": -2.83, "lower_mark_eV": -4.2, "upper_mark_eV": -1.5}}, "states_at_the_fermi_level_per_eV_per_atom": 0.68, "mean_states_per_eV_per_atom_in_ranges_from_the_fermi_level": {"−1.5 to 0 eV": 0.96, "−0.3 to 0 eV": 0.64, "0 to 0.3 eV": 0.67, "0 to 1.5 eV": 0.81}, "shares_at_the_fermi_level_percent": {"Ti 3d": 77, "Os 5d": 5, "the rest": 18}, "states_at_the_fermi_level_per_eV_per_atom_of_its_element": {"Ti 3d": 0.73, "Os 5d": 0.12}}, "structure": {"cell": {"a": 4.416, "c": 19.259}, "sites": [["Ti", "3a", 0, 0, 0], ["Ti", "6c", 0, 0, 0.1541], ["Ti", "6c", 0, 0, 0.4251], ["Os", "6c", 0, 0, 0.286]], "relaxed_in": "r²SCAN", "starting_structure": "a guess, made by putting other elements into another crystal's structure, and relaxing or resizing it with learned potentials"}, "ground_state": {"method": "r²SCAN", "program": "our DFT code", "energy_above_hull_meV_per_atom": 0, "magnetic_order": "none"}, "notes_on_the_results": {"notes": ["Within 1.5 eV of the Fermi level the density of states, per eV and atom and averaged over about 0.1 eV, is highest (1.34) at the upper end of that range. Within 1.5 eV of the Fermi level it is lowest (0.50) at +0.95 eV."]}, "run_times": {"this_property": ["Our DFT code, r²SCAN single point with density of states (7 atoms, 10×10×10 k-mesh, 18×18×18 k-mesh for the density of states): 36 s on 16 vCPUs (Intel Xeon)."]}}